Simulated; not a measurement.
{"series": "Guests on As's site in Al4Sb3As (P-43m)", "what_changes": "the guest", "about": "These values are gathered from the members' own records, and the series may have further members that aren't given here. A pair of members is compared in the methods that have both. The methods disagree on it if two put it in opposite orders, each by more than any stated margin, and it's otherwise too close to tell if one is within that margin. Signs are counted likewise. A percentage is null where the mean size is within the margin. Agreement between methods doesn't show that they're right.", "quantities": [{"quantity": "the donor level, at which it stops being positive, in eV below the conduction-band bottom", "methods_and_checks": ["Each member is one guest atom in a supercell at one k-point, corrected for the cell's size, and usually by a larger cell in r²SCAN, which in narrow gaps has four. With VASP its structures were searched for in PBEsol and relaxed in r²SCAN, with rVV10 where that is named. The hybrids HSE06 and DD-RSH-CAM, in our DFT code, start mainly from those and from each other's, and r²SCAN's levels are set against HSE06's band edges, so the three aren't independent. Spin–orbit coupling is left out. Where an element has several sites, members may be on different ones. A value that isn't settled is left out, and the members' own records have further doubts. On 104 measured levels r²SCAN was 14% of the gap off on average, which passed our mark. It missed on 3d metals on a site and in Ge. On 105 measured levels HSE06 was 13% of the gap off on average, which passed our mark. It missed on 3d metals on a site, on interstitials and in Ge. On 98 measured levels DD-RSH-CAM was 16% of the gap off on average, which passed our mark. It missed on 3d metals on a site, on interstitials, in Ge, on single acceptors, on interstitial hydrogen and on 3d metals. The tests of the method as it's run here weren't blind: the calculation, and our rules for which values count, were refined after results on those cases had been seen, though nothing was fitted to them. In earlier blind tests against measurement, all three passed our mark on hydrogen and missed it on single donors, and r²SCAN passed it on 3d metals and missed it on single acceptors. A level in the gap is never negative, so the tally of signs says nothing here."], "members": [{"member": "H", "note": "It is (+2/0) in each method.", "r²SCAN+rVV10": 0.92, "HSE06": 0.86, "DD-RSH-CAM": 0.93}, {"member": "B", "note": "None was found in each method."}, {"member": "C", "note": "None was found in each method."}, {"member": "N", "note": "None was found in r²SCAN+rVV10 and HSE06. None is counted, though there may be one, in DD-RSH-CAM."}, {"member": "O", "note": "It is (+1/−1) in each method.", "r²SCAN+rVV10": 0.64, "HSE06": 0.64, "DD-RSH-CAM": 0.69}, {"member": "F", "note": "It is (+2/0) in each method.", "r²SCAN+rVV10": 1.0, "HSE06": 0.96, "DD-RSH-CAM": 1.01}, {"member": "Si", "note": "None was found in each method."}, {"member": "P", "note": "None was found in each method."}, {"member": "S", "note": "A hydrogen-like model gives it in each method.", "r²SCAN+rVV10": 0.02, "HSE06": 0.02, "DD-RSH-CAM": 0.02}, {"member": "Cl", "note": "It is (+2/0) in each method.", "r²SCAN+rVV10": 0.59, "HSE06": 0.58, "DD-RSH-CAM": 0.63}, {"member": "Ge", "note": "None was found in each method."}, {"member": "Se", "note": "A hydrogen-like model gives it in each method.", "r²SCAN+rVV10": 0.02, "HSE06": 0.02, "DD-RSH-CAM": 0.02}, {"member": "Sn", "note": "None was found in each method."}, {"member": "Te", "note": "A hydrogen-like model gives it in each method.", "r²SCAN+rVV10": 0.02, "HSE06": 0.02, "DD-RSH-CAM": 0.02}, {"member": "I", "r²SCAN+rVV10": 0.11, "HSE06": 0.18, "DD-RSH-CAM": 0.26}, {"member": "Bi", "note": "None was found in each method."}], "agreement": {"margin": 0.05, "all methods": {"on_each_member's_sign": {"agree": 5, "disagree": 0, "too_close_to_tell": 3}, "on_each_pair's_order": {"agree": 24, "disagree": 0, "too_close_to_tell": 4}}, "HSE06 against r²SCAN+rVV10": {"on_each_member's_sign": {"agree": 5, "disagree": 0, "too_close_to_tell": 3}, "on_each_pair's_order": {"agree": 24, "disagree": 0, "too_close_to_tell": 4}, "mean_difference": -0.005, "mean_absolute_difference_as_percent_of_the_mean_size": 5.4, "mean_absolute_difference_in_changes_between_members_as_percent_of_their_mean_size": 8.3}, "DD-RSH-CAM against r²SCAN+rVV10": {"on_each_member's_sign": {"agree": 5, "disagree": 0, "too_close_to_tell": 3}, "on_each_pair's_order": {"agree": 24, "disagree": 0, "too_close_to_tell": 4}, "mean_difference": 0.0325, "mean_absolute_difference_as_percent_of_the_mean_size": 7.8, "mean_absolute_difference_in_changes_between_members_as_percent_of_their_mean_size": 10.4}}}, {"quantity": "the acceptor level, at which it turns negative, in eV above the valence-band top", "methods_and_checks": ["Each member is one guest atom in a supercell at one k-point, corrected for the cell's size, and usually by a larger cell in r²SCAN, which in narrow gaps has four. With VASP its structures were searched for in PBEsol and relaxed in r²SCAN, with rVV10 where that is named. The hybrids HSE06 and DD-RSH-CAM, in our DFT code, start mainly from those and from each other's, and r²SCAN's levels are set against HSE06's band edges, so the three aren't independent. Spin–orbit coupling is left out. Where an element has several sites, members may be on different ones. A value that isn't settled is left out, and the members' own records have further doubts. On 104 measured levels r²SCAN was 14% of the gap off on average, which passed our mark. It missed on 3d metals on a site and in Ge. On 105 measured levels HSE06 was 13% of the gap off on average, which passed our mark. It missed on 3d metals on a site, on interstitials and in Ge. On 98 measured levels DD-RSH-CAM was 16% of the gap off on average, which passed our mark. It missed on 3d metals on a site, on interstitials, in Ge, on single acceptors, on interstitial hydrogen and on 3d metals. The tests of the method as it's run here weren't blind: the calculation, and our rules for which values count, were refined after results on those cases had been seen, though nothing was fitted to them. In earlier blind tests against measurement, all three passed our mark on hydrogen and missed it on single donors, and r²SCAN passed it on 3d metals and missed it on single acceptors. A level in the gap is never negative, so the tally of signs says nothing here."], "members": [{"member": "H", "note": "It is (0/−2) in HSE06.", "r²SCAN+rVV10": 1.08, "HSE06": 1.09, "DD-RSH-CAM": 1.1}, {"member": "B", "note": "A spread carrier makes it less sure in HSE06 and DD-RSH-CAM.", "r²SCAN+rVV10": 0.32, "HSE06": 0.17, "DD-RSH-CAM": 0.24}, {"member": "C", "note": "It is probably shallower than is given in r²SCAN+rVV10. A spread carrier makes it less sure in HSE06 and DD-RSH-CAM.", "r²SCAN+rVV10": 0.09, "HSE06": 0.14, "DD-RSH-CAM": 0.22}, {"member": "N", "note": "None was found in r²SCAN+rVV10 and HSE06. None is counted, though there may be one, in DD-RSH-CAM."}, {"member": "O", "note": "It is (+1/−1) in each method.", "r²SCAN+rVV10": 0.79, "HSE06": 0.79, "DD-RSH-CAM": 0.78}, {"member": "F", "note": "It is (0/−2) in each method.", "r²SCAN+rVV10": 1.24, "HSE06": 1.2, "DD-RSH-CAM": 1.2}, {"member": "Si", "note": "A hydrogen-like model gives it in each method.", "r²SCAN+rVV10": 0.06, "HSE06": 0.06, "DD-RSH-CAM": 0.06}, {"member": "P", "note": "None was found in each method."}, {"member": "S", "note": "None was found in each method."}, {"member": "Cl", "note": "None was found in each method."}, {"member": "Ge", "note": "A hydrogen-like model gives it in each method.", "r²SCAN+rVV10": 0.06, "HSE06": 0.06, "DD-RSH-CAM": 0.06}, {"member": "Se", "note": "None is counted, though there may be one, in each method."}, {"member": "Br", "note": "None is counted, though there may be one, in r²SCAN+rVV10. It isn't settled in HSE06 and DD-RSH-CAM."}, {"member": "Sn", "r²SCAN+rVV10": 0.41, "HSE06": 0.29, "DD-RSH-CAM": 0.34}, {"member": "Te", "note": "None is counted, though there may be one, in each method."}, {"member": "I", "note": "None is counted, though there may be one, in each method."}, {"member": "Bi", "note": "None was found in each method."}], "agreement": {"margin": 0.05, "all methods": {"on_each_member's_sign": {"agree": 8, "disagree": 0}, "on_each_pair's_order": {"agree": 24, "disagree": 0, "too_close_to_tell": 4}}, "HSE06 against r²SCAN+rVV10": {"on_each_member's_sign": {"agree": 8, "disagree": 0}, "on_each_pair's_order": {"agree": 24, "disagree": 0, "too_close_to_tell": 4}, "mean_difference": -0.0312, "mean_absolute_difference_as_percent_of_the_mean_size": 9.1, "mean_absolute_difference_in_changes_between_members_as_percent_of_their_mean_size": 14.0}, "DD-RSH-CAM against r²SCAN+rVV10": {"on_each_member's_sign": {"agree": 8, "disagree": 0}, "on_each_pair's_order": {"agree": 24, "disagree": 0, "too_close_to_tell": 4}, "mean_difference": -0.00625, "mean_absolute_difference_as_percent_of_the_mean_size": 8.6, "mean_absolute_difference_in_changes_between_members_as_percent_of_their_mean_size": 13.2}}}, {"quantity": "formation energy from the elements at 0 K, with the Fermi level in mid-gap, in eV", "methods_and_checks": ["The guest comes from its element at 0 K, and any atom that it replaces returns to its own, so no compound limits their chemical potentials. The Fermi level is in the middle of HSE06's gap, and each method has its own lowest charge there. The elements have r²SCAN's structures and magnetic orders in each method, but for weak moments and moves worth under 0.05 eV, and any change that r²SCAN found in a larger supercell is added in each. Unless it's noted otherwise, the r²SCAN and rev-vdW-DF2 values are VASP's, shifted by our DFT code's difference from it on single points in r²SCAN. The HSE06 value comes from the same code and supercells as its levels, with no dispersion forces. The rev-vdW-DF2 value comes from single points in VASP on r²SCAN's structures and spins, at each charge within 0.5 eV of the lowest in r²SCAN. HSE06's and rev-vdW-DF2's formation energies haven't been checked against measurements."], "members": [{"member": "H", "r²SCAN+rVV10": 3.79, "HSE06": 3.81, "rev-vdW-DF2": 3.19}, {"member": "B", "r²SCAN+rVV10": 3.08, "HSE06": 3.04, "rev-vdW-DF2": 2.57}, {"member": "C", "r²SCAN+rVV10": 2.32, "HSE06": 2.43, "rev-vdW-DF2": 1.88}, {"member": "N", "r²SCAN+rVV10": 0.77, "HSE06": 1.12, "rev-vdW-DF2": 0.33}, {"member": "O", "note": "The charge in mid-gap is +1 in r²SCAN+rVV10, +1 in HSE06, −1 in rev-vdW-DF2.", "r²SCAN+rVV10": -1.05, "HSE06": -0.76, "rev-vdW-DF2": -1.47}, {"member": "F", "r²SCAN+rVV10": -1.08, "HSE06": -0.89, "rev-vdW-DF2": -1.43}, {"member": "Si", "r²SCAN+rVV10": 1.62, "HSE06": 1.55, "rev-vdW-DF2": 1.37}, {"member": "P", "r²SCAN+rVV10": -0.04, "HSE06": -0.04, "rev-vdW-DF2": -0.12}, {"member": "S", "r²SCAN+rVV10": -0.16, "HSE06": -0.05, "rev-vdW-DF2": -0.28}, {"member": "Cl", "note": "The charge in mid-gap is +2 in r²SCAN+rVV10, +2 in HSE06, 0 in rev-vdW-DF2.", "r²SCAN+rVV10": 1.01, "HSE06": 1.3, "rev-vdW-DF2": 0.87}, {"member": "Ge", "r²SCAN+rVV10": 1.34, "HSE06": 1.3, "rev-vdW-DF2": 1.15}, {"member": "Se", "r²SCAN+rVV10": -0.14, "HSE06": -0.1, "rev-vdW-DF2": -0.13}, {"member": "Br", "r²SCAN+rVV10": 1.46, "rev-vdW-DF2": 1.36}, {"member": "Sn", "r²SCAN+rVV10": 1.75, "HSE06": 1.72, "rev-vdW-DF2": 1.61}, {"member": "Te", "r²SCAN+rVV10": 0.27, "HSE06": 0.27, "rev-vdW-DF2": 0.37}, {"member": "I", "r²SCAN+rVV10": 1.74, "HSE06": 1.81, "rev-vdW-DF2": 1.7}, {"member": "Bi", "r²SCAN+rVV10": 1.09, "HSE06": 1.05, "rev-vdW-DF2": 1.12}], "agreement": {"margin": 0.1, "all methods": {"on_each_member's_sign": {"agree": 14, "disagree": 0, "too_close_to_tell": 3}, "on_each_pair's_order": {"agree": 125, "disagree": 1, "too_close_to_tell": 10}}, "rev-vdW-DF2 against r²SCAN+rVV10": {"on_each_member's_sign": {"agree": 16, "disagree": 0, "too_close_to_tell": 1}, "on_each_pair's_order": {"agree": 128, "disagree": 0, "too_close_to_tell": 8}, "mean_difference": -0.216, "mean_absolute_difference_as_percent_of_the_mean_size": 17.4, "mean_absolute_difference_in_changes_between_members_as_percent_of_their_mean_size": 15.7}, "HSE06 against r²SCAN+rVV10": {"on_each_member's_sign": {"agree": 13, "disagree": 0, "too_close_to_tell": 3}, "on_each_pair's_order": {"agree": 112, "disagree": 0, "too_close_to_tell": 8}, "mean_difference": 0.0781, "mean_absolute_difference_as_percent_of_the_mean_size": 8.0, "mean_absolute_difference_in_changes_between_members_as_percent_of_their_mean_size": 9.4}}}, {"quantity": "its charge with the Fermi level in mid-gap", "methods_and_checks": ["Each member is one guest atom in a supercell at one k-point, corrected for the cell's size, and usually by a larger cell in r²SCAN, which in narrow gaps has four. With VASP its structures were searched for in PBEsol and relaxed in r²SCAN, with rVV10 where that is named. The hybrids HSE06 and DD-RSH-CAM, in our DFT code, start mainly from those and from each other's, and r²SCAN's levels are set against HSE06's band edges, so the three aren't independent. Spin–orbit coupling is left out. Where an element has several sites, members may be on different ones. A value that isn't settled is left out, and the members' own records have further doubts. On 104 measured levels r²SCAN was 14% of the gap off on average, which passed our mark. It missed on 3d metals on a site and in Ge. On 105 measured levels HSE06 was 13% of the gap off on average, which passed our mark. It missed on 3d metals on a site, on interstitials and in Ge. On 98 measured levels DD-RSH-CAM was 16% of the gap off on average, which passed our mark. It missed on 3d metals on a site, on interstitials, in Ge, on single acceptors, on interstitial hydrogen and on 3d metals. The tests of the method as it's run here weren't blind: the calculation, and our rules for which values count, were refined after results on those cases had been seen, though nothing was fitted to them. In earlier blind tests against measurement, all three passed our mark on hydrogen and missed it on single donors, and r²SCAN passed it on 3d metals and missed it on single acceptors. In the tallies, a charge of 0 or two equal charges count as too close to tell."], "members": [{"member": "H", "r²SCAN+rVV10": 0.0, "HSE06": 0.0, "DD-RSH-CAM": 0.0}, {"member": "B", "r²SCAN+rVV10": -2.0, "HSE06": -2.0, "DD-RSH-CAM": -2.0}, {"member": "C", "r²SCAN+rVV10": -1.0, "HSE06": -1.0, "DD-RSH-CAM": -1.0}, {"member": "N", "r²SCAN+rVV10": 0.0, "HSE06": 0.0, "DD-RSH-CAM": 0.0}, {"member": "O", "r²SCAN+rVV10": 1.0, "HSE06": 1.0, "DD-RSH-CAM": 1.0}, {"member": "F", "r²SCAN+rVV10": 0.0, "HSE06": 0.0, "DD-RSH-CAM": 0.0}, {"member": "Si", "r²SCAN+rVV10": -1.0, "HSE06": -1.0, "DD-RSH-CAM": -1.0}, {"member": "P", "r²SCAN+rVV10": 0.0, "HSE06": 0.0, "DD-RSH-CAM": 0.0}, {"member": "S", "r²SCAN+rVV10": 1.0, "HSE06": 1.0, "DD-RSH-CAM": 1.0}, {"member": "Cl", "r²SCAN+rVV10": 2.0, "HSE06": 2.0, "DD-RSH-CAM": 2.0}, {"member": "Ge", "r²SCAN+rVV10": -1.0, "HSE06": -1.0, "DD-RSH-CAM": -1.0}, {"member": "Se", "r²SCAN+rVV10": 1.0, "HSE06": 1.0, "DD-RSH-CAM": 1.0}, {"member": "Br", "r²SCAN+rVV10": 2.0}, {"member": "Sn", "r²SCAN+rVV10": -1.0, "HSE06": -1.0, "DD-RSH-CAM": -1.0}, {"member": "Te", "r²SCAN+rVV10": 1.0, "HSE06": 1.0, "DD-RSH-CAM": 1.0}, {"member": "I", "r²SCAN+rVV10": 2.0, "HSE06": 2.0, "DD-RSH-CAM": 2.0}, {"member": "Bi", "r²SCAN+rVV10": 0.0, "HSE06": 0.0, "DD-RSH-CAM": 0.0}], "agreement": {"all methods": {"on_each_member's_sign": {"agree": 11, "disagree": 0, "too_close_to_tell": 5}, "on_each_pair's_order": {"agree": 97, "disagree": 0, "too_close_to_tell": 23}}, "HSE06 against r²SCAN+rVV10": {"on_each_member's_sign": {"agree": 11, "disagree": 0, "too_close_to_tell": 5}, "on_each_pair's_order": {"agree": 97, "disagree": 0, "too_close_to_tell": 23}, "mean_difference": 0.0, "mean_absolute_difference_as_percent_of_the_mean_size": 0.0, "mean_absolute_difference_in_changes_between_members_as_percent_of_their_mean_size": 0.0}, "DD-RSH-CAM against r²SCAN+rVV10": {"on_each_member's_sign": {"agree": 11, "disagree": 0, "too_close_to_tell": 5}, "on_each_pair's_order": {"agree": 97, "disagree": 0, "too_close_to_tell": 23}, "mean_difference": 0.0, "mean_absolute_difference_as_percent_of_the_mean_size": 0.0, "mean_absolute_difference_in_changes_between_members_as_percent_of_their_mean_size": 0.0}}}, {"quantity": "the distance from the guest to its nearest atom at that charge, in Å", "methods_and_checks": ["It is VASP's, in the first supercell, after a search in PBEsol, and wasn't checked against measurement. Each functional relaxes from the last one's structure, and stops once it's predicted to gain under 8 meV more (16 in r²SCAN, after its first step), so distances may be a few hundredths of an Å off its own minimum, or still the last one's."], "members": [{"member": "H", "r²SCAN+rVV10": 1.86}, {"member": "B", "r²SCAN+rVV10": 2.11}, {"member": "C", "r²SCAN+rVV10": 2.03}, {"member": "N", "r²SCAN+rVV10": 2.03}, {"member": "O", "r²SCAN+rVV10": 1.92}, {"member": "F", "r²SCAN+rVV10": 1.88}, {"member": "Si", "r²SCAN+rVV10": 2.45}, {"member": "P", "r²SCAN+rVV10": 2.43}, {"member": "S", "r²SCAN+rVV10": 2.49}, {"member": "Cl", "r²SCAN+rVV10": 2.43}, {"member": "Ge", "r²SCAN+rVV10": 2.47}, {"member": "Se", "r²SCAN+rVV10": 2.59}, {"member": "Br", "r²SCAN+rVV10": 2.82}, {"member": "Sn", "r²SCAN+rVV10": 2.62}, {"member": "Te", "r²SCAN+rVV10": 2.75}, {"member": "I", "r²SCAN+rVV10": 2.93}, {"member": "Bi", "r²SCAN+rVV10": 2.72}]}]}